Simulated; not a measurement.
{"film": "amorphous In–Ga–Zn oxide (In:Ga:Zn = 4:2:3)", "defect": "an oxygen vacancy", "series": "Oxygen vacancies in amorphous In–Ga–Zn oxide (In:Ga:Zn = 4:2:3), from site to site", "method": "Plane-wave PAW DFT in our DFT code, at the one k-point (¼, ¼, ¼) and at the film's own fixed lattice. r²SCAN found the structures, with the middle of a smooth cutoff at 330 eV in the searches and then at 540 eV. HSE06, DD-PBE0 and HISS are single points at those structures, at 510 eV. DD-PBE0 has 1/ε∞ = 0.267 of exact exchange, by the film's calculated ε∞, and HISS is a double range-separated hybrid. An even number of electrons was relaxed without spin, and then tested for a lower magnetic state in r²SCAN, but in the hybrids only at saddles with a narrow gap. \"HSE06, relaxed\" is no single point, but has each structure converged again in HSE06. At each charge DFT relaxed starting structures about the site, and for a full shell that stayed there a learned potential proposed more. The lowest form at the site was taken, which needn't be the lowest in the cell. Where hops were searched, it then settled, step by step, into any lower minimum that it reaches with its electrons kept, either over less than 0.2 eV or, if that minimum is no hop away, by a way no higher than its lowest hop. Values are for the settled form unless they say otherwise. A vacancy lies at that O site of the perfect film which is left over when all O are matched to those by the least movement, so it can move while trapped electrons stay on some of the same metals. An ionised one often settles at another site, and its main level then includes that move. Annealing, which wasn't done, would let an ionised one find lower sites and the glass close up further about it, and so raise its levels. A hop moves an O or H by over 1.5 Å to another site, or changes what an H is bonded to. It keeps any trapped electrons at every minimum and saddle on its way, and in r²SCAN has a barrier back of at least 0.15 eV. Its barrier is r²SCAN's highest saddle over the start, with no zero-point energy or correction for images. Where it has several, those within 0.1 eV of that one were tested too, and some lower ones, as where its prefactor is large. Its rate adds the waiting time over any of them that lengthens the wait by a quarter or more in some method. An untested one may still be the slowest. A rate is along that one way, and counts no time in any minimum but the start. A hop's end may fall further. A single hop may be undone, so these aren't the activation energies of diffusion. Climbing-image nudged elastic bands (NEBs) ran towards the likeliest neighbouring minima. A saddle was sought at each hump, and any that converged was relaxed down both sides, until saddles, or NEBs with no hump, joined the two ends, or a few rounds had run. The lowest hops found are given, with each sort of end in turn. Rates are from harmonic transition-state theory with quantum modes and no thermal expansion, times Skodje and Truhlar's tunnelling factor for a parabolic barrier. A prefactor is one saddle's rate divided by exp(−barrier/kT), so it includes the zero-point energy, which the barrier leaves out. Every method's rate has r²SCAN's prefactor, in which any other mode within 15 cm⁻¹ of zero counts as 15. The modes are the whole cell's, at the lower cutoff. Structures and charges are r²SCAN's. In, Ga and Zn count as bonded to O within 2.65, 2.35 and 2.5 Å, and to H within 2.45, 2.2 and 2.25. A bond to O is broken or made if it passes that by 0.15 Å on both sides. Coordinates are in Å from the O, the vacant site, the H or the middle of two H.", "film's_making": "The film is modelled by 6 cubic, periodic and stoichiometric cells of 168 atoms, with no surface and no hydrogen of their own. A learned potential cooled each from a melt, at 10 K/ps from 1,900 to 700 K, at no pressure. 2 more of this film's cells were dropped for beginning to crystallise. r²SCAN relaxed the cells to zero pressure, though a cube keeps a shear stress of about 1 GPa, and aged them: it put a vacancy (neutral, and +2) or a proton at each O, or a hydride beside each metal atom, relaxed, undid that and relaxed again, and kept any form that was over 0.04 eV lower with no O–O or metal–metal bond. A wider search can still find lower ones. A sputtered or ALD film isn't made so, and its structure may differ.", "known_errors": "At 34 sites r²SCAN's search was repeated with twice the effort and another seed. Of their 50 lowest barriers, 37 stayed within 0.05 eV. The rest moved by a median of 24%, and three several-fold, mostly as the defect began in another form. At the full cutoff and with opposite finite differences, 12 hops' r²SCAN prefactors moved by 0.08 of a decade (root mean square; 20%), but the harmonic approximation itself wasn't tested. Converged again in cells eight times as large, in r²SCAN at the lower cutoff, 61 barriers moved by 0.10 eV (root mean square; 12% of their mean), and most where the defect rearranges the film widely. Nine more had saddles whose filled level lay over r²SCAN's conduction edge or within 0.3 eV of it, and at least four of those ionised. Even with their electrons kept at the defect, the nine fell by 25% on average (17% in HSE06 at those structures), and two by over 75%. At the same structures, 31 r²SCAN barriers differed in VASP by 0.05 eV (root mean square; 6%). Against the RPA at the same structures, 36 barriers of defects with H were on average 12% lower in r²SCAN, and 7 to 8% in HSE06 and DD-PBE0, while HISS's scattered by 12%. For 24 of bare vacancies, the root mean square difference was 5% in HSE06 and DD-PBE0, 10% in r²SCAN and 14% in HISS. ", "lab_check": "We found no measured barrier or rate that is known to be this defect's, so these values are unchecked. Models of films' anneals and transistors' drift that were built on like calculations have missed their tests against measurements.", "cell": {"atoms": "In32 Ga16 Zn24 O96", "side_Å": 12.93, "film's_density_g/cm³": 6.04}, "site": "cell 2, site 113 (In3), an O that was chosen at random, apart from its cell's others", "charges": [{"charge": "+2", "start": {"vacant_O_site_in_the_perfect_film": {"its_metals_(and_how_many_O_each_has)": "In at 2.05 Å (5 O), In at 2.10 Å (5 O), In at 2.11 Å (6 O)", "Bader_charge_e": -1.29, "electron's_potential_energy_over_the_mean_at_O_eV": 0.27}}, "search": "13 relaxations at neighbouring places, 29 NEBs and 36 saddles", "hops": [{"hop": "the vacancy moves", "saddles_on_the_way": 2, "at_the_highest": "a rearrangement on the way", "film's_change": {"furthest_move": "O by 1.61 Å", "move_over_0.5_Å": "4 O, 1 In, 2 Ga and 1 Zn", "bonds_broken": "3 In–O, 2 Ga–O and 2 Zn–O", "bonds_made": "2 In–O and 1 Ga–O"}, "saddle": {"its_unstable_mode_moves_most": "O", "moving_O's_metals": "Ga at 1.89 Å (4 O), In at 2.12 Å (5 O), In at 2.28 Å (5 O), Ga at 2.33 Å (5 O)", "atoms_within_3.5_Å_of_the_moving_O_xyz": "O 0.00 0.00 0.00; Ga 1.78 0.29 0.57; In -0.54 0.80 -1.89; In -0.78 0.27 2.13; Ga 0.24 -2.30 0.29; O -0.88 -1.83 1.76; O 1.29 0.81 2.25; O 2.35 -1.47 0.48; O -2.38 -0.12 -1.66; O 2.59 1.37 -0.59; O -0.42 -2.83 -1.34; O 0.43 -0.54 -3.22; Zn -3.32 -0.23 0.07; O 1.04 1.99 -2.55; O -2.85 0.72 1.72", "imaginary_wavenumber_cm⁻¹": 105}, "end": {"metals_about_the_emptied_site": "InGa2"}, "end_over_the_start_eV": {"r²SCAN": -0.18, "HSE06": -0.22, "DD-PBE0": -0.23, "HISS": -0.34, "HSE06, relaxed": -0.25}, "barrier_eV": {"r²SCAN": 0.35, "HSE06": 0.31, "DD-PBE0": 0.32, "HISS": 0.34, "HSE06, relaxed": 0.32}, "barrier's_range_across_methods": {"eV": 0.04, "percent_of_their_mean": 11}, "zero-point_change_eV": 0.0, "rates": {"100 °C": {"prefactor_THz": 1.5, "log10_of_the_rate_per_second": {"r²SCAN": 7.5, "HSE06": 7.9, "DD-PBE0": 7.9, "HISS": 7.7, "HSE06, relaxed": 7.9}, "range_in_decades": 0.5}, "250 °C": {"prefactor_THz": 1.6, "log10_of_the_rate_per_second": {"r²SCAN": 8.8, "HSE06": 9.2, "DD-PBE0": 9.1, "HISS": 9.0, "HSE06, relaxed": 9.2}, "range_in_decades": 0.3}, "400 °C": {"prefactor_THz": 1.6, "log10_of_the_rate_per_second": {"r²SCAN": 9.6, "HSE06": 9.9, "DD-PBE0": 9.8, "HISS": 9.7, "HSE06, relaxed": 9.8}, "range_in_decades": 0.3}}}, {"hop": "the vacancy moves", "saddles_on_the_way": 2, "film's_change": {"furthest_move": "O by 2.35 Å", "move_over_0.5_Å": "9 O, 1 In and 1 Zn", "bonds_broken": "2 In–O, 2 Ga–O and 2 Zn–O", "bonds_made": "3 In–O and 1 Ga–O"}, "saddle": {"its_unstable_mode_moves_most": "O", "moving_O's_metals": "In at 1.97 Å (5 O), In at 2.08 Å (6 O), Ga at 2.26 Å (6 O)", "atoms_within_3.5_Å_of_the_moving_O_xyz": "O 0.00 0.00 0.00; In -0.79 -1.78 0.30; In 1.53 0.98 1.01; Ga -1.75 1.40 -0.25; O -0.55 2.36 0.87; O -2.44 -0.25 -0.93; O -0.71 1.60 -2.03; In 1.19 0.79 -2.37; O 2.30 -1.14 1.23; O 2.31 1.50 -0.85; Zn -1.68 -0.10 -2.63; O 0.39 -2.98 -1.04; O -2.74 0.85 1.50; O 0.13 -0.95 -3.16; O 0.83 1.26 2.96; In -1.20 1.54 2.74", "imaginary_wavenumber_cm⁻¹": 65}, "end": {"metals_about_the_emptied_site": "In3Zn"}, "end_over_the_start_eV": {"r²SCAN": -0.28, "HSE06": -0.44, "DD-PBE0": -0.46, "HISS": -0.7, "HSE06, relaxed": -0.44}, "barrier_eV": {"r²SCAN": 0.46, "HSE06": 0.32, "DD-PBE0": 0.31, "HISS": 0.12, "HSE06, relaxed": 0.33}, "barrier's_range_across_methods": {"eV": 0.34, "percent_of_their_mean": 110}, "zero-point_change_eV": 0.04, "other_saddles_that_slow_it": [{"over_r²SCAN's_highest_eV": {"r²SCAN": -0.32, "HSE06": -0.24, "DD-PBE0": -0.23, "HISS": -0.12}, "imaginary_wavenumber_cm⁻¹": 96, "zero-point_change_eV": 0.02, "prefactor_THz": {"100 °C": 0.8, "250 °C": 0.89, "400 °C": 0.93}}], "rates": {"100 °C": {"prefactor_THz": 15.0, "log10_of_the_rate_per_second": {"r²SCAN": 6.9, "HSE06": 8.8, "DD-PBE0": 9.0, "HISS": 11.3, "HSE06, relaxed": 8.7}, "range_in_decades": 4.4}, "250 °C": {"prefactor_THz": 20.0, "log10_of_the_rate_per_second": {"r²SCAN": 8.8, "HSE06": 10.1, "DD-PBE0": 10.3, "HISS": 11.7, "HSE06, relaxed": 10.1}, "range_in_decades": 2.8}, "400 °C": {"prefactor_THz": 22.0, "log10_of_the_rate_per_second": {"r²SCAN": 9.9, "HSE06": 10.8, "DD-PBE0": 10.9, "HISS": 11.8, "HSE06, relaxed": 10.7}, "range_in_decades": 1.9}}, "notes": ["Its rates count the other saddle given too, while the barrier and the prefactor beside them are those of r²SCAN's highest alone. A height over it is from single points at both saddles, as the search left them, with spin tested only at a narrow gap. Relaxed HSE06 takes HSE06's."]}, {"hop": "the vacancy moves", "saddles_on_the_way": 2, "film's_change": {"furthest_move": "O by 2.57 Å", "move_over_0.5_Å": "7 O, 1 In and 1 Zn", "bonds_broken": "3 In–O, 1 Ga–O and 1 Zn–O", "bonds_made": "5 In–O and 1 Ga–O"}, "saddle": {"its_unstable_mode_moves_most": "O", "moving_O's_metals": "In at 2.02 Å (4 O), In at 2.09 Å (6 O)", "atoms_within_3.5_Å_of_the_moving_O_xyz": "O 0.00 0.00 0.00; In -1.83 0.85 0.04; In 1.07 0.52 -1.72; O -1.02 1.76 -1.81; O 0.72 -2.13 1.64; O 1.99 -1.51 -1.27; Ga 1.25 -2.60 -0.04; In 2.29 1.63 1.22; O 2.91 1.09 -0.68; In -1.33 -2.56 1.55; O -0.44 -3.21 -0.67; O 0.45 -0.92 -3.23; In -1.06 -2.11 -2.48; O 1.74 0.62 2.89; O -2.59 1.38 1.83", "imaginary_wavenumber_cm⁻¹": 136}, "end": {"metals_about_the_emptied_site": "In3"}, "end_over_the_start_eV": {"r²SCAN": -0.54, "HSE06": -0.67, "DD-PBE0": -0.7, "HISS": -0.92, "HSE06, relaxed": -0.67}, "barrier_eV": {"r²SCAN": 0.61, "HSE06": 0.54, "DD-PBE0": 0.54, "HISS": 0.49, "HSE06, relaxed": 0.53}, "barrier's_range_across_methods": {"eV": 0.12, "percent_of_their_mean": 23}, "zero-point_change_eV": 0.01, "rates": {"100 °C": {"prefactor_THz": 7.2, "log10_of_the_rate_per_second": {"r²SCAN": 4.5, "HSE06": 5.6, "DD-PBE0": 5.6, "HISS": 6.2, "HSE06, relaxed": 5.6}, "range_in_decades": 1.7}, "250 °C": {"prefactor_THz": 8.2, "log10_of_the_rate_per_second": {"r²SCAN": 7.0, "HSE06": 7.7, "DD-PBE0": 7.7, "HISS": 8.2, "HSE06, relaxed": 7.8}, "range_in_decades": 1.2}, "400 °C": {"prefactor_THz": 8.7, "log10_of_the_rate_per_second": {"r²SCAN": 8.3, "HSE06": 8.9, "DD-PBE0": 8.9, "HISS": 9.3, "HSE06, relaxed": 8.9}, "range_in_decades": 0.9}}}]}, {"charge": "0", "start": {"vacant_O_site_in_the_perfect_film": {"its_metals_(and_how_many_O_each_has)": "In at 2.05 Å (5 O), In at 2.10 Å (5 O), In at 2.11 Å (6 O)", "Bader_charge_e": -1.29, "electron's_potential_energy_over_the_mean_at_O_eV": 0.27}, "trapped_electrons": {"of_the_highest_filled_level": "In with 4 O has 21% (and gains 0.75 e), In with 4 O has 10% (and gains 0.30 e)", "closest_of_those_metals": "In–In at 2.94 Å, against 3.44 in the perfect film"}}, "search": "14 relaxations at neighbouring places, 11 NEBs and 13 saddles", "ionising": "It can give electrons to the conduction band. In r²SCAN the lowest such way found has its top 0.67 eV over the start. That is only an upper bound, and has no rate, since the band lies well over its true edge at this k-point. That way is lower than any hop that was found at this charge, so in r²SCAN it would probably ionise first.", "hops": [{"hop": "the vacancy moves", "saddles_on_the_way": 1, "film's_change": {"furthest_move": "O by 2.65 Å", "move_over_0.5_Å": "1 O", "bonds_broken": "1 Ga–O and 1 Zn–O", "bonds_made": "2 In–O"}, "saddle": {"its_unstable_mode_moves_most": "O", "moving_O's_metals": "Zn at 2.00 Å (4 O), In at 2.10 Å (5 O), In at 2.22 Å (5 O)", "atoms_within_3.5_Å_of_the_moving_O_xyz": "O 0.00 0.00 0.00; Zn -1.08 -1.32 -1.04; In 1.48 -1.07 1.03; In 0.87 1.99 -0.44; Ga -2.22 0.23 1.54; O -0.72 2.30 -1.82; O 0.82 -0.60 2.91; O -0.16 -1.47 -2.78; O 0.16 2.97 1.21; O 2.45 -1.77 -1.29; O -2.61 1.90 0.78; O -2.55 -0.35 -2.14; O 1.06 -3.14 0.65; In 1.65 -0.56 -2.97", "imaginary_wavenumber_cm⁻¹": 168}, "end": {"trapped_electrons": {"of_the_highest_filled_level": "Ga with 3 O has 26% (and gains 0.82 e), Zn with 3 O has 16% (and gains 0.30 e)", "closest_of_those_metals": "Ga–Zn at 2.72 Å, against 3.33 in the perfect film"}, "metals_about_the_emptied_site": "InGaZn"}, "end_over_the_start_eV": {"r²SCAN": 0.55, "HSE06": 0.57, "DD-PBE0": 0.57, "HISS": 0.62, "HSE06, relaxed": 0.57}, "barrier_eV": {"r²SCAN": 1.27, "HSE06": 1.56, "DD-PBE0": 1.7, "HSE06, relaxed": 1.55}, "barrier's_range_across_methods": {"eV": 0.43, "percent_of_their_mean": 28}, "zero-point_change_eV": -0.07, "rates": {"100 °C": {"prefactor_THz": 160.0, "log10_of_the_rate_per_second": {"DD-PBE0": -8.8}}, "250 °C": {"prefactor_THz": 120.0, "log10_of_the_rate_per_second": {"DD-PBE0": -2.3}}, "400 °C": {"prefactor_THz": 110.0, "log10_of_the_rate_per_second": {"DD-PBE0": 1.3}}}, "notes": ["At the saddle, in HISS, the electrons lie in the conduction band, so there is no value.", "At the saddle, in r²SCAN, HSE06 and relaxed HSE06, the highest filled level lies over the conduction edge or within 0.3 eV of it, so in a larger cell the band may take its electrons.", "At the saddle, in HISS, two electrons are unpaired, though the structure was found without spin.", "At the saddle, the program warns of gap_may_close in HSE06, DD-PBE0, HISS and relaxed HSE06."]}]}], "note_on_the_runs": "A run of rough relaxations has up to four, with the time of all and the steps of the longest.", "run_times": ["rough r²SCAN relaxations of a search, in our DFT code, 8 runs (167 atoms): 118 to 410 s each on 8 vCPUs (AMD EPYC, Intel Xeon).", "rough r²SCAN bands, with their saddles and descents, in our DFT code, 40 runs (167 atoms): 172 to 1,627 s each on 8 vCPUs (AMD EPYC, Intel Xeon).", "r²SCAN saddle search and single point, in our DFT code, 4 runs (167 atoms): 212 to 479 s each on 8 vCPUs (AMD EPYC).", "single points in HSE06, DD-PBE0, HISS, with the search for lower states, in our DFT code, 8 runs (167 atoms): 37 to 168 s each on one H200.", "HSE06 saddle search and single point, in our DFT code, 4 runs (167 atoms): 27 to 41 s each on one H200.", "r²SCAN relaxation and single point, in our DFT code, 5 runs (167 atoms): 210 to 274 s each on 8 vCPUs (AMD EPYC).", "HSE06 relaxation and single point, in our DFT code, 4 runs (167 atoms): 21 to 26 s each on one H200.", "the whole cell's rough r²SCAN force constants, by finite differences, in our DFT code, 5 runs (167 atoms): 165 to 214 s each on one H200.", "the whole cell's rough r²SCAN force constants, by finite differences, in our DFT code, 2 runs (167 atoms): 176 to 195 s each on one H100.", "single points in r²SCAN, HSE06, DD-PBE0, HISS, with the search for lower states, in our DFT code, 2 runs (167 atoms): 40 to 71 s each on one H100."]}